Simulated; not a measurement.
{"what": "One Xe atom of 25 eV hits a rearranged form of amorphous SiO₂ with F, along the normal, as an ion from a plasma would", "aimed_at": "point 1 of an evenly scattered sequence", "series": "Other records change one of the energy, the projectile, the angle, the aim and the surface.", "method": "Born–Oppenheimer dynamics on r²SCAN forces from plane-wave PAW DFT in VASP, at a cutoff of 400 eV, with the PAW files O_GW_new, Si_GW, H_GW, F_GW_new and Xe_GW, the Γ point, Gaussian smearing of 0.08 eV and no dipole correction. Our script moved the atoms by velocity Verlet, with a varying time step. The slab was relaxed in r²SCAN, to forces of 0.12 eV/Å, and starts at rest, with no thermal or zero-point motion. The Xe arrives as a neutral atom with 25 eV far from the surface, and stands for an ion that has been neutralised on its way in. The atoms at the slab's back are on weak springs, with friction and a mass of at least 16 daltons, so that they take up the shock as a deep solid would. Atoms over 6.8 Å to the side of the first contact have a weaker friction, which takes up what would have spread sideways, unless the projectile has touched them or they're off their sites. Spin-polarised states are tried as atoms come loose. They're also tried every 70 steps while a bond is broken. If a trial's state is lower, and the atom or group that gains the moment is loose, that gets the difference back as motion, having been pulled back by too high a state. Otherwise the difference is lost. Whatever comes clear of the slab is taken out of the cell, and its energy is corrected for the rest of its way by calculating it and the slab apart. The run ends 60 fs after the last atom had 1 eV or was on its way out, or at a limit of time or steps. It goes on for up to 510 fs after the hardest collision while a halogen, or a projectile heavier than He, is driven in and most of the energy is potential, since it may then rebound. If a bond has changed, an atom other than H is over 2 Å from its place, or the slab has gained or lost an atom, it's then relaxed with its back held, which is a sudden quench.", "surface": "The slab was cut from a glass that the learned potential PET-MAD-S 1.6 quenched from the melt, and that r²SCAN+rVV10 relaxed to zero stress. Its lower part is held, and the cut bonds there are capped with H or OH. That potential chose which silanols to condense, and annealed the top, and r²SCAN+rVV10 then chose among several forms. F took the place of every silanol's OH, and one Si bears two. This is one patch of 1.5 nm² of one glass, whose sites differ from each other and from other patches'. It has strained small rings, and hollows about 5 Å deep. Its highest filled level lies at its back. All that, and any count in its name, describes the surface as it was first made. A further search with nothing added, on learned potentials and then in DFT, found a rearranged form, which is the start here. Its energy against the first, in eV a cell, is -1.61 in r²SCAN+rVV10, -1.81 in RPBE and -1.60 in rev-vdW-DF2. Back bonds broken: 3 Si–O. New ones: 3 Si–O. A real surface needn't have this form. For this impact it was repeated sideways, to 2 times the area. The cell is Si₅₈O₁₀₈F₁₂H₁₂, over 290 Å², and 10.7 Å thick. Here only 38 atoms count as its back, and the rest are free.", "known_errors": "This is one trajectory, and no yield or mean. The first collision changes smoothly with the aim and the energy, but what leaves and what damage stays can change wholly with a shift of a few tenths of an Å, as a real surface's vibrations would bring. The surface is undamaged, where one under a plasma is soon disordered. The electrons stay in their ground state, so an ion's neutralisation energy and any heating of the electrons are left out. Along the part of its path that lies no more than 1 Å outside the slab, Lindhard and Scharff's formula puts the projectile's loss to them at 1.5 eV (6% of its energy), which is only a rough guide for so slow an atom, and ignores the slab's gap, which should lessen it. The usual cells' sizes and frictions were tested with the learned potential NEP89 and a ZBL repulsion, on 780 impacts of Ar at 25 to 75 eV on 13 surfaces, against cells of about 800 to 1,500 atoms, which for the amorphous ones were wider but no deeper. The projectile's fate was the same in 97%, and the energy that it kept differed by a mean 0.4% of the impact's. Where either cell lost an atom off its top, both lost as many in about 70%. The counts of broken bonds differed by 28% of their mean. This sort of impact hasn't been checked against measurements.", "doubts": ["Some of these results are doubtful; see the notes after them."], "depths": "Depths count down from the host's top, which is the highest atom of its own elements in the slab at rest, outside any loose molecule, and are negative above that. Bonds are judged by distance.", "first_atoms_near_the_line_of_flight_in_r²SCAN": [{"atom": "F", "depth_Å": 1.39, "off_the_line_by_Å": 0.56, "bonded_to": "1 Si", "its_shortest_bond_Å": 1.57, "Bader_charge_e": -0.83}, {"atom": "Si", "depth_Å": 2.26, "off_the_line_by_Å": 0.92, "bonded_to": "3 O and 1 F", "its_shortest_bond_Å": 1.57, "Bader_charge_e": 3.24}, {"atom": "O", "depth_Å": 3.13, "off_the_line_by_Å": 1.32, "bonded_to": "2 Si", "its_shortest_bond_Å": 1.61, "Bader_charge_e": -1.6}, {"atom": "O", "depth_Å": 3.16, "off_the_line_by_Å": 1.89, "bonded_to": "2 Si", "its_shortest_bond_Å": 1.62, "Bader_charge_e": -1.62}], "outcome_in_r²SCAN": "The Xe is reflected, and keeps 1.84 eV (7.3% of its energy). Nothing else leaves within 669 fs. Once relaxed, atoms of the slab that have moved by over 1 Å: 1 Si and 1 F (the deepest began 2.3 Å beneath the host's top). The furthest move is 5.23 Å. Bonds between its remaining atoms that are broken: 1 Si–F. New ones: 1 Si–F and 1 Si–O (1.67 to 1.79 Å).", "the_trajectory_in_r²SCAN": {"fs": 669, "steps": 236, "the_projectile's_greatest_depth_Å": 2.71, "its_closest_approaches_Å": {"F": 2.05, "O": 2.45, "Si": 2.12}, "what_came_clear": [{"what": "Xe", "through": "the top", "clear_after_fs": 609, "kinetic_energy_far_away_eV": 1.84, "degrees_from_the_normal": 15, "turned_by_degrees": 165, "cost_of_the_rest_of_its_way_when_taken_out_eV": 0.02}], "greatest_kinetic_energy_of_one_of_the_slab's_atoms_eV": {"O": {"in_the_trajectory": 3.03, "from_a_head-on_collision_of_two_free_atoms": 9.68}, "Si": {"in_the_trajectory": 2.37, "from_a_head-on_collision_of_two_free_atoms": 14.52}, "F": {"in_the_trajectory": 6.93, "from_a_head-on_collision_of_two_free_atoms": 11.04}}, "where_the_energy_is_at_the_end_eV": {"the_motion_of_all_that_left": 1.84, "the_motion_of_all_that_stayed": 2.21, "potential_energy": 4.8, "taken_up_by_friction": 17.01, "lost_by_the_total's_error": -0.86}, "some_steps": {"columns": ["fs", "the projectile's depth, Å", "its kinetic energy, eV", "its nearest atom, Å", "the slab's kinetic energy, eV", "the potential energy, eV"], "rows": [[1.3, -2.17, 25.03, "F 3.60", 0.0, -0.03], [11.6, -1.54, 24.89, "F 2.98", 0.0, 0.09], [22.4, -0.89, 23.65, "F 2.39", 0.08, 1.24], [33.9, -0.25, 18.23, "F 2.05", 2.27, 4.48], [47.1, 0.36, 12.39, "Si 2.29", 7.76, 4.79], [63.3, 0.98, 8.0, "Si 2.14", 7.34, 9.59], [85.0, 1.59, 5.22, "O 2.47", 7.62, 12.06], [191.8, 2.7, 0.06, "O 2.79", 6.8, 14.25], [317.8, 1.62, 1.53, "F 3.06", 5.0, 10.07], [473.8, -0.7, 1.84, "F 3.25", 3.6, 6.88], [590.8, -2.57, 1.86, "F 3.88", 2.4, 5.77], [632.8, null, null, null, 2.27, 5.25]]}}, "the_hardest_collision": {"about": "The step with the greatest force on the projectile, before anything had left. Its potential energy counts from the slab at rest and the projectile far away, and is a single point in each method on r²SCAN's structures.", "fs": 33.9, "depth_Å": -0.25, "nearest_atom": "F", "distance_Å": 2.05, "r²SCAN_force_eV_per_Å": 12.3, "the_projectile's_kinetic_energy_eV": 18.23, "potential_energy_eV": {"r²SCAN": 4.48, "r²SCAN+rVV10": 4.3, "PBEsol": 4.08, "RPBE": 4.83, "HSE06": 4.46}, "the_methods'_spread": "0.75 eV, which is 3% of the impact's energy", "potential_energy_in_tests_eV": {"r²SCAN with more k-points": 4.48}}, "afterwards": {"about": "The slab was relaxed in r²SCAN to forces of 0.05 eV/Å, which can leave a few tenths of an eV of strain. The lasting energy is that of this slab, and of each atom or group that was taken out, relaxed and at rest, over the untouched slab's and the free projectile's. The other methods' are single points on r²SCAN's structures.", "lasting_energy_eV (negative is downhill)": {"r²SCAN": 3.92, "r²SCAN+rVV10": 3.93, "PBEsol": 3.56, "RPBE": 3.71}, "methods_on_its_sign": "they agree", "starting_places_with_no_like_atom_within_1_Å": "1 Si and 1 F", "the_furthest_moves_of_over_1_Å": ["F from 0.36 -0.43 -1.39 to -0.90 -1.38 -6.37", "Si from 0.29 0.87 -2.26 to 0.05 1.74 -2.84"]}, "starting_structure": {"about": "36 atoms at and beneath the first contact, relaxed in r²SCAN. All places are in Cartesian Å, with x and y from the aim, and z from the host's top. The line of flight crosses x = y = 0 at z = 2.78.", "cell": [[11.864, 12.041, 0.0], [-12.232, 12.041, 0.0], [0.0, 0.0, 24.7]], "r²SCAN_gap_on_these_k-points_eV": 6.52, "atoms": ["F 4.53 1.48 0.84", "F 0.33 4.23 0.21", "O 2.47 2.71 0.00", "F -3.18 -2.47 0.00", "F 0.85 -3.90 -0.19", "Si 3.93 2.18 -0.43", "F -4.57 3.12 -0.51", "Si 1.18 3.33 -0.76", "O -1.56 -4.11 -1.17", "O 0.21 2.14 -1.27", "Si -2.95 -3.28 -1.33", "F 0.36 -0.43 -1.39", "Si 0.03 -4.22 -1.49", "O 3.81 1.10 -1.64", "O 1.75 4.20 -1.99", "Si 0.29 0.87 -2.26", "O -2.91 -2.21 -2.56", "O 0.44 -3.18 -2.65", "O -1.08 0.76 -3.13", "Si 3.25 0.81 -3.13", "O 1.63 0.96 -3.16", "O -3.22 2.38 -3.39", "O 3.68 -0.69 -3.55", "O 3.67 -3.30 -3.79", "O -2.25 -4.27 -3.90", "Si -2.48 -2.68 -4.05", "Si -1.85 1.82 -4.07", "O 3.90 1.86 -4.19", "Si 0.32 -2.80 -4.21", "O -0.73 2.95 -4.32", "O -1.07 -1.99 -4.44", "Si 3.19 -1.93 -4.48", "O 1.57 -1.85 -4.59", "Si -0.68 4.52 -4.67", "O 0.31 -4.16 -5.13", "O -2.38 1.22 -5.46"]}, "notes_on_the_results": {"doubts": ["The total energy rose by up to 0.86 eV (3% of the impact's energy)."]}, "run_times": ["r²SCAN relaxation in VASP, 2 runs (190 atoms): 3,731 to 4,796 s each on 32 vCPUs (AMD EPYC, Intel Xeon).", "single points of a free atom or molecule in VASP, in several spin states (r²SCAN) (1 atoms): 139 s on 16 vCPUs (AMD EPYC).", "a leg of a r²SCAN trajectory in VASP, 5 runs (191 atoms): 2,975 to 7,554 s each on 32 vCPUs (AMD EPYC, Intel Xeon).", "single points in VASP (r²SCAN, r²SCAN+rVV10, PBEsol, RPBE), 3 runs (190 to 191 atoms): 609 to 1,447 s each on 32 vCPUs (AMD EPYC, Intel Xeon).", "single points of a free atom or molecule in VASP, in several spin states (r²SCAN, r²SCAN+rVV10, PBEsol, RPBE) (1 atoms): 111 s on 16 vCPUs (AMD EPYC).", "r²SCAN relaxation in VASP, after an impact (190 atoms): 5,660 s on 32 vCPUs (AMD EPYC).", "r²SCAN single point in VASP, with Bader's charges by critic2 (190 atoms): 680 s on 32 vCPUs (AMD EPYC).", "single points in VASP (r²SCAN, HSE06), 2 runs (190 to 191 atoms): 2,189 to 2,970 s each on 32 vCPUs (AMD EPYC, Intel Xeon).", "single points of a free atom or molecule in VASP, in several spin states (r²SCAN, HSE06) (1 atoms): 59 s on 16 vCPUs (Intel Xeon).", "single point in VASP (r²SCAN), 2 runs (190 to 191 atoms): 888 to 1,025 s each on 32 vCPUs (AMD EPYC, Intel Xeon)."]}